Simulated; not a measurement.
{"material": "a (110) superlattice of perovskite SrTiO₃ and CaTiO₃, with 3 and 1 planes of cations in turn, stress-free", "wanted": "its energy against competing phases", "series": ["a (110) superlattice of perovskite SrTiO₃ and another oxide, with 3 and 1 planes of cations in turn, stress-free: that oxide changes", "a (110) superlattice of perovskite SrTiO₃ and CaTiO₃, stress-free: the number of planes of each changes", "a (hkl) superlattice of perovskite SrTiO₃ and CaTiO₃, with 3 and 1 planes of cations in turn, stress-free: the layers' plane changes"], "method": "Plane-wave PAW DFT in VASP 6.6.1 (a patched build, r10), at 0 K and without spin, in a neutral periodic cell, Sr₁₂Ca₄Ti₁₆O₄₈. It has a cutoff of 600 eV, mostly the GW potentials, a correction for Pulay stress, and 4 k-points, moved a quarter of a step off Γ. The learned potential PET-MAD searched for distortions from 34 shaken starts, and PBEsol relaxed its lowest 3 minima and went on from the lowest. Each functional relaxed the atoms and the lattice itself, and went on downhill wherever a vibration at Γ was unstable, alone or with a strain, whose stiffness was taken from the learned potential. So only distortions with this cell's period were tried. Each other phase has its own search and relaxations, in a cell and on a k-mesh of its own. HSE06's energies are for the r²SCAN+rVV10 structures, as PBEsol's on a fine k-mesh plus the hybrid's change from it on a coarse one.", "definitions": "A formula unit is that of the undoped host, SrTiO₃, with its share of any added or missing atoms. Energies have no zero-point or thermal part, and no surfaces. A cell's framework is the bonds of the cations on Ti's sites, up to 1.3 times each one's mean length. The cell counts as its phase while it keeps most of the ideal framework's bonds, gains few others, and keeps roughly its shape, so it may be tilted, distorted, or rebuilt around a dopant. Coordinations are Hoppe's effective ones. Other compounds of these elements, which weren't tried, may lie lower.", "known_errors": ["These energies have no check against measurements for such oxides.", "No superlattice has a check against measurements.", "In four cases, finer k-meshes moved these energies by up to 1.5 meV per formula unit (6% of that difference), and HSE06's by up to 4 meV (1% of that one).", "The learned potential slightly favours polar forms. Of the first 135 cells that were searched again from another seed, two ended lower, by 1 and 4 meV per formula unit. "], "a_formula_unit_could_split_into": {"perovskite SrTiO₃": 0.75, "perovskite CaTiO₃": 0.25}, "its energy over the compounds into which it could split, in meV per formula unit": {"r²SCAN+rVV10": 47.8, "PBEsol": 39.7, "LDA": 46.9, "HSE06": 43.6, "methods_agree_on_the_sign": "yes"}, "each_phase_in_r²SCAN+rVV10": {"perovskite": {"space_group": "Pnc2", "a_b_c_A": [3.87, 3.87, 3.903], "volume_per_formula_unit_A3": 58.45, "mean_bond_A_and_coordination": {"Sr": [2.702, 10.8], "Ca": [2.547, 8.3], "Ti": [1.947, 5.8]}, "framework's_bonds": {"ideal": 96, "lost": 0, "new": 0}, "largest_shift_from_an_ideal_site_A": 0.34, "HSE06_gap_eV": 3.65}, "perovskite SrTiO₃": {"space_group": "Cc", "a_b_c_A": [3.899, 3.899, 3.894], "volume_per_formula_unit_A3": 59.2, "mean_bond_A_and_coordination": {"Sr": [2.743, 11.7], "Ti": [1.949, 5.9]}, "framework's_bonds": {"ideal": 24, "lost": 0, "new": 0}, "largest_shift_from_an_ideal_site_A": 0.13, "HSE06_gap_eV": 3.49}, "perovskite CaTiO₃": {"space_group": "Pnma", "a_b_c_A": [3.813, 3.813, 3.802], "volume_per_formula_unit_A3": 55.25, "mean_bond_A_and_coordination": {"Ca": [2.462, 7.7], "Ti": [1.953, 6.0]}, "framework's_bonds": {"ideal": 24, "lost": 0, "new": 0}, "largest_shift_from_an_ideal_site_A": 0.44, "HSE06_gap_eV": 3.97}}, "run_times": ["a search with the learned potential PET-MAD, 3 runs (20 to 80 atoms): 93 to 479 s each on 16 vCPUs (AMD EPYC, Intel Xeon).", "PBEsol relaxation in VASP, 4 runs (80 atoms): 1,165 to 1,573 s each on 32 vCPUs (AMD EPYC, Intel Xeon).", "PBEsol forces on displaced atoms in VASP, 16 runs (80 atoms): 2,035 to 4,042 s each on 32 vCPUs (AMD EPYC, Intel Xeon).", "r²SCAN+rVV10 relaxation in VASP, 2 runs (80 atoms): 1,718 to 4,004 s each on 32 vCPUs (AMD EPYC).", "perturbation theory in VASP, with no result as it ran out of memory: 8,661 s on 32 vCPUs (AMD EPYC).", "PBEsol permittivity and Born charges by perturbation theory in VASP, 2 runs (80 atoms): 9,522 to 14,245 s each on 32 vCPUs (AMD EPYC, Intel Xeon).", "r²SCAN+rVV10 forces on displaced atoms in VASP, 13 runs (80 atoms): 1,223 to 2,598 s each on 32 vCPUs (AMD EPYC, Intel Xeon).", "r²SCAN+rVV10 relaxation under constant forces in VASP, 2 runs (80 atoms): 4,869 to 5,642 s each on 32 vCPUs (AMD EPYC).", "r²SCAN+rVV10 levels on a fine mesh in VASP (80 atoms): 1,845 s on 32 vCPUs (AMD EPYC).", "PBEsol relaxation under constant forces in VASP, 2 runs (80 atoms): 1,491 to 1,800 s each on 32 vCPUs (AMD EPYC, Intel Xeon).", "PBEsol levels on a fine mesh in VASP, 2 runs (80 atoms): 1,176 to 1,365 s each on 32 vCPUs (Intel Xeon).", "LDA relaxation in VASP, 2 runs (80 atoms): 522 to 1,529 s each on 32 vCPUs (AMD EPYC, Intel Xeon).", "LDA forces on displaced atoms in VASP, 5 runs (80 atoms): 1,003 to 2,992 s each on 32 vCPUs (AMD EPYC).", "LDA permittivity and Born charges by perturbation theory in VASP (80 atoms): 10,914 s on 32 vCPUs (Intel Xeon).", "LDA relaxation under constant forces in VASP, 2 runs (80 atoms): 672 to 1,700 s each on 32 vCPUs (AMD EPYC, Intel Xeon).", "LDA levels on a fine mesh in VASP (80 atoms): 1,199 s on 32 vCPUs (Intel Xeon).", "HSE06 single point in VASP, 3 runs (20 to 80 atoms): 371 to 1,882 s each on 32 vCPUs (AMD EPYC, Intel Xeon).", "dielectric-dependent hybrid single point in VASP (80 atoms): 4,155 s on 32 vCPUs (AMD EPYC).", "PBEsol relaxation in VASP, 4 runs (20 atoms): 103 to 316 s each on 16 vCPUs (AMD EPYC, Intel Xeon).", "PBEsol forces on displaced atoms in VASP, 4 runs (20 atoms): 582 to 1,289 s each on 16 vCPUs (AMD EPYC).", "r²SCAN+rVV10 relaxation in VASP, 3 runs (20 atoms): 293 to 1,237 s each on 16 vCPUs (AMD EPYC).", "PBEsol permittivity and Born charges by perturbation theory in VASP, 2 runs (20 atoms): 872 to 1,308 s each on 16 vCPUs (AMD EPYC).", "r²SCAN+rVV10 forces on displaced atoms in VASP, 6 runs (20 atoms): 498 to 1,066 s each on 16 vCPUs (AMD EPYC, Intel Xeon).", "LDA relaxation in VASP, 2 runs (20 atoms): 141 to 856 s each on 16 vCPUs (AMD EPYC).", "LDA forces on displaced atoms in VASP, 4 runs (20 atoms): 135 to 623 s each on 16 vCPUs (AMD EPYC).", "PBEsol levels on a fine mesh in VASP, 2 runs (20 atoms): 107 to 176 s each on 16 vCPUs (AMD EPYC, Intel Xeon)."]}